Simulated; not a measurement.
{"formula": "Ba3Pt2ZrO9", "space_group": "P6_3/mmc", "property": "Raman spectrum", "method": {"name": "harmonic modes at Γ, from force constants, Born charges and Raman tensors by perturbation theory in r²SCAN, with Placzek's formula for a powder's areas at 532 nm and 300 K, off resonance", "program": "The DFT code, with our own scripts for the modes, their symmetries and their areas", "known_error": "In our tests on 40 insulators, half of 110 measured Raman lines were met within 1.4%, and nine in ten within 7%; the line of largest area was the one that is measured strongest in 8 of 10 crystals (whose spectra we took from memory), and no efficiency was set against a measured one."}, "notes": ["Strongest means of largest area. Widths aren't calculated, and a narrow line may stand taller.", "Only a few kinds of bond are examined in naming a mode's motion, so it may also stretch others.", "The values leave out spin–orbit coupling.", "The remaining notes are on the crystal's structure and ground state.", "In our tests on compounds of Rh, Ir, Pd, Pt or Au with oxygen or a halogen, the gap in r²SCAN was typically 30 to 50% narrower than HSE06's, which may itself be too wide.", "With spin–orbit coupling a gap in r²SCAN is usually too narrow, so it needn't be nearer the real one than the gap without."], "caution": "Some of these results are doubtful; see the notes after them.", "values": {"lines_allowed_by_symmetry": 19, "strongest_line_cm-1": 675, "strongest_line_percent_of_area": 32, "strongest_line_efficiency_1e-9_per_cm_per_sr": 560, "total_efficiency_1e-9_per_cm_per_sr": 1800, "lines": [{"frequency_cm-1": 59, "symmetry": "E1g", "area_percent_of_strongest": "<1", "kinetic_energy_and_motion": "O 54%, Pt 29%, Ba 17%"}, {"frequency_cm-1": 67, "symmetry": "E2g", "area_percent_of_strongest": 2, "kinetic_energy_and_motion": "Ba 66%, Pt 23%"}, {"frequency_cm-1": 83, "symmetry": "A1g", "area_percent_of_strongest": 14, "kinetic_energy_and_motion": "Ba 99%"}, {"frequency_cm-1": 102, "symmetry": "E2g", "area_percent_of_strongest": 10, "kinetic_energy_and_motion": "Ba 78%, O 19%"}, {"frequency_cm-1": 110, "symmetry": "E1g", "area_percent_of_strongest": "<1", "kinetic_energy_and_motion": "Ba 83%"}, {"frequency_cm-1": 120, "symmetry": "E2g", "area_percent_of_strongest": "<1", "kinetic_energy_and_motion": "Ba 46%, O 33%, Pt 21%"}, {"frequency_cm-1": 144, "symmetry": "E2g", "area_percent_of_strongest": "<1", "kinetic_energy_and_motion": "O 56%, Pt 35%"}, {"frequency_cm-1": 222, "symmetry": "E1g", "area_percent_of_strongest": "<1", "kinetic_energy_and_motion": "Pt 56%, O 44%"}, {"frequency_cm-1": 254, "symmetry": "A1g", "area_percent_of_strongest": 2, "kinetic_energy_and_motion": "Pt 81%, O 19%"}, {"frequency_cm-1": 324, "symmetry": "E2g", "area_percent_of_strongest": 5, "kinetic_energy_and_motion": "O 99%"}, {"frequency_cm-1": 335, "symmetry": "E1g", "area_percent_of_strongest": "<1", "kinetic_energy_and_motion": "O 99%"}, {"frequency_cm-1": 364, "symmetry": "A1g", "area_percent_of_strongest": "<1", "kinetic_energy_and_motion": "O 85%"}, {"frequency_cm-1": 368, "symmetry": "E2g", "area_percent_of_strongest": 5, "kinetic_energy_and_motion": "O 92%"}, {"frequency_cm-1": 456, "symmetry": "E1g", "area_percent_of_strongest": 47, "kinetic_energy_and_motion": "O 94%; stretches Pt–O"}, {"frequency_cm-1": 538, "symmetry": "E2g", "area_percent_of_strongest": 10, "kinetic_energy_and_motion": "O 92%; stretches Pt–O"}, {"frequency_cm-1": 592, "symmetry": "A1g", "area_percent_of_strongest": 85, "kinetic_energy_and_motion": "O 97%; stretches Pt–O"}, {"frequency_cm-1": 675, "symmetry": "E1g", "area_percent_of_strongest": 100, "kinetic_energy_and_motion": "O 98%; stretches Pt–O and Zr–O"}, {"frequency_cm-1": 691, "symmetry": "E2g", "area_percent_of_strongest": 22, "kinetic_energy_and_motion": "O 98%; stretches Pt–O and Zr–O"}, {"frequency_cm-1": 810, "symmetry": "A1g", "area_percent_of_strongest": 7, "kinetic_energy_and_motion": "O 98%; stretches Pt–O and Zr–O"}], "optical_modes_by_where_symmetry_allows_them": {"Raman": "5A1g + 6E1g + 8E2g", "infrared": "6A2u + 8E1u", "neither Raman nor infrared": "A1u + 2A2g + 6B1g + 2B1u + B2g + 6B2u + 7E2u"}, "mean_electronic_permittivity": 5.16}, "structure": {"cell": {"a": 5.809, "c": 14.701}, "sites": [["Ba", "2b", 0, 0, 0.25], ["Ba", "4f", "1/3", "2/3", 0.0907], ["Pt", "4f", "1/3", "2/3", 0.6575], ["Zr", "2a", 0, 0, 0], ["O", "6h", 0.516, 0.032, 0.25], ["O", "12k", 0.1686, 0.3372, 0.5805]], "relaxed_in": "r²SCAN", "starting_structure": "a guess, made by putting other elements into another crystal's structure, and relaxing or resizing it with learned potentials"}, "ground_state": {"method": "r²SCAN", "program": "dft", "energy_above_hull_meV_per_atom": 0, "magnetic_order": "none"}, "notes_on_the_results": {"notes": ["The line at 592 cm⁻¹ is 85% as strong as the strongest, so a small error could make them change places.", "For the three strongest lines, the sites with at least 15% of the kinetic energy are: O2 (95%) in the E1g line at 675 cm⁻¹; O1 (97%) in the A1g line at 592 cm⁻¹; O1 (91%) in the E1g line at 456 cm⁻¹. An element's sites are numbered in the structure's order.", "With a least direct gap of only 2.38 eV in r²SCAN, the Raman strengths are rough, and in our test a gap of 1.2 eV gave ZnO the wrong strongest line. They grow fast as a gap narrows, so any error in the gap shows in them, and a laser of 2.33 eV that is near the real gap, or above it, gives other strengths, by resonance.", "A separate calculation of its harmonic spectrum, by frozen waves, found no imaginary mode at its own wavevectors.", "The remaining notes are on the crystal's structure and ground state.", "The ground state's band edges weren't searched for again with spin–orbit coupling, so its gap with that may be too wide."]}, "run_times": {"this_property": ["r²SCAN DFPT Γ-point phonons, permittivity and Born charges with their ground state (30 atoms, 50 k-points, further k-points of its own for the field's response): 2.6 min on 16 vCPUs (Intel Xeon).", "r²SCAN DFPT Raman tensors and χ⁽²⁾ with their ground state (30 atoms, 32 k-points, further k-points of its own for the field's response): 3.7 min on 16 vCPUs (Intel Xeon).", "Together these used 1.7 vCPU-hours."]}}